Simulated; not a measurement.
{"formula": "KTi6S8", "space_group": "P-3", "property": "orbital make-up of the electronic states", "method": {"name": "r²SCAN, with Löwdin's projections of the states", "program": "our DFT code", "known_error": "In our tests on 61 crystals, our DFT code and VASP agreed within 0.05 eV on a centre and 1 point on a share nine times in ten, but another choice of orbitals often changes a share by 10 to 60% of itself, and typically moves a centre by 0.1 eV, or by 0.3 for an early metal's d and 0.7 for a metal's p."}, "notes": ["Our DFT code projects the states on free atoms' orbitals, made orthogonal by Löwdin's method, and our own script averages over energy, so counts and shares are approximate.", "A shell's centre is the mean energy of the middle 80% of its filled states, over all its element's atoms, and its marks are the means around their 10% and 90% points. Its count includes its share of the bonds, so a formally empty shell has one too.", "Energies are from the Fermi level, and states are counted down to −17 eV. A shell may have gaps between its marks, so its centre is a mean and needn't be a level. Weight in a distant band can pull a mark far out, and the centre too.", "Densities of states are of both spins, and are converged to about 5%, except beside narrow peaks and in dips. Those at the Fermi level are averaged over about 0.1 eV, so beside a steep edge they take in its tail.", "The empty d shell of K isn't projected on, though those of Ca, Sr and Ba are. So the other atoms' figures take in part of that weight, and can read up to about a fifth higher than they would beside one of those three.", "The rest of the states lies in shells that aren't named, such as most elements' outer s, or in no orbital, as between the atoms. Most metals' empty p shells aren't projected on, so their neighbours' counts and shares take in part of that weight."], "structure": {"cell": {"a": 9.454, "c": 3.449}, "sites": [["K", "1a", 0, 0, 0], ["Ti", "6g", 0.1351, 0.4895, 0.2495], ["S", "2d", "1/3", "2/3", 0.7497], ["S", "6g", 0.0475, 0.6921, 0.2512]], "relaxed_in": "r²SCAN", "starting_structure": "a guess, made by putting other elements into another crystal's structure, and relaxing or resizing it with learned potentials"}, "values": {"filled_shells": {"K 3p": {"electrons_per_atom": 6.0, "centre_eV": -15.87, "lower_mark_eV": -16.2, "upper_mark_eV": -15.7}, "Ti 3d": {"electrons_per_atom": 2.9, "centre_eV": -2.9, "lower_mark_eV": -8.1, "upper_mark_eV": -0.4}, "S 3p": {"electrons_per_atom": 4.7, "centre_eV": -4.78, "lower_mark_eV": -6.7, "upper_mark_eV": -3.2}}, "states_at_the_fermi_level_per_eV_per_atom": 0.44, "mean_states_per_eV_per_atom_in_ranges_from_the_fermi_level": {"−1.5 to 0 eV": 0.39, "−0.3 to 0 eV": 0.27, "0 to 0.3 eV": 0.78, "0 to 1.5 eV": 0.82}, "shares_at_the_fermi_level_percent": {"Ti 3d": 87, "S 3p": 8, "the rest": 5}, "states_at_the_fermi_level_per_eV_per_atom_of_its_element": {"Ti 3d": 0.97, "S 3p": 0.069}}, "ground_state": {"method": "r²SCAN", "program": "our DFT code", "energy_above_hull_meV_per_atom": 0, "magnetic_order": "none"}, "notes_on_the_results": {"notes": ["Within 1.5 eV of the Fermi level the density of states, per eV and atom and averaged over about 0.1 eV, is highest (1.44) at +1.05 eV. Within 1.5 eV of the Fermi level it is lowest (0.069) at the lower end of that range."]}, "run_times": {"this_property": ["Our DFT code, r²SCAN single point with density of states (15 atoms, 250 k-points, 1,216-point k-mesh for the density of states): 42 s on 16 vCPUs (Intel Xeon)."]}}